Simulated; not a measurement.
{"capacitor": "A film of polar (Pca2₁) ZrO₂ (001), 8 cation planes thick, at the polar bulk's lattice, between Ir(110) electrodes, polarised upwards, with one O moved from the film's outermost layer into the electrode at the bottom face", "model": "It's a periodic stack at 0 K, which starts as one domain with abrupt, coherent interfaces, though the search may move their outermost anions. One slab of the electrode joins the film's top to the next image's bottom, which shorts the capacitor. The cell's area is 80.0 Å², each plane has 6 of the film's cations, and the electrodes are strained onto it. Unless a change is named, the film starts stoichiometric, with each face ending in half of a plane of O, one for each outermost cation. Polarisation is counted from the cubic fluorite's, with every O kept between its two planes of cations.", "method": "Plane-wave PAW DFT in VASP 6.6.1 at 520 eV, with 2 irreducible k-points, Gaussian smearing of 0.15 eV and no spin. For each face the learned potential PET-MAD proposed structures, from a basin-hopping search of the registry and the outermost atoms' places, at one orientation of the electrode. Where it found several low ones, they were ranked by three DFT steps each, in a film of 6 cation planes whose middle was held as in the bulk. The whole stack's atoms and its third cell vector were then relaxed in r²SCAN+rVV10, with PET-MAD proposing the steps. Every other method is a single point on that structure. In that relaxed stack PET-MAD tried 18 anions to take and 24 places for the atom. After three DFT steps its best starts had -1.33 eV (where the defect left its sort of site), 0.00 eV and -1.31 eV (where the defect left its sort of site) over the one that was relaxed in r²SCAN+rVV10, as a neutral cell. The defect repeats every 80 Å² (1.3×10¹⁴ cm⁻²), with its nearest image 5.3 Å away. A defect can trade electrons with the electrodes, and a charged one is then a sheet of charge, which can cost more than a dilute one would. No atom enters or leaves the cell. Where atoms took each other's sites, the defect is given where it ended. The emptied site is carried with the cation planes beside it. The bands' shifts are those of the electrostatic potential at the cations. A barrier is the distance from the Fermi level to the film's band edge, extrapolated to its outermost cations along the straight line of the electrostatic potential at its middle's atoms, whose slope is the field. In a polar (001) fluorite that line is fitted with a tail from each face, which falls to 31% a plane, so its field is the one that the middle would have without the faces' distortions. r²SCAN+rVV10's edges are those of a crystal that repeats the film's middle, on a Γ-centred mesh and without spin–orbit coupling. A layer's offset is null where it lacks a fifth or more of the bulk's anions. The outermost layer has the O on both sides of the outermost cations.", "known_errors": "Against measurements of which electrode takes more oxygen from Hf₀.₅Zr₀.₅O₂, three of four pairs are in the right order, which just misses our mark. TiN rightly comes before RuO₂, Mo and Pt, but W wrongly comes after Pt, by 0.3 eV (9%). Faces of nearly the same energy can have very different barriers, and the search can miss a lower one. Between HfO₂, Hf₀.₅Zr₀.₅O₂ and ZrO₂ on one electrode, beyond the usual shift between those films, 30% of the barriers differed by over 0.25 eV (14% of their mean), and the worst by 2.5 eV, which can reverse the change on switching. So such a difference may come from the face that was found, and not from the film or electrode.", "numerical_checks": "The relaxation took 4 DFT points, and left a largest force of 0.020 eV/Å. A single point with spin ended with no moment over 0.05 µB.", "the_film's_bulk": {"lattice": "stress-free", "atoms_in_its_cell": 12, "that_cell's_r²SCAN+rVV10_edges_A": [5.269, 5.059, 5.081], "angles_deg": [90.0, 90.0, 90.0], "gaps_eV": {"r²SCAN+rVV10": 4.39, "PBEsol": 3.83, "LDA": 3.79, "RPBE": 3.93, "TASK": 5.1, "HSE06": 5.53}, "the_polar_phase's_r²SCAN+rVV10_polarisation_across_the_film_uC_per_cm2": 54.3, "its_PBEsol_optical_permittivity": 5.43}, "the_electrodes": {"crystal": "fcc Ir", "face": "Ir(110)", "r²SCAN+rVV10_bulk_a_b_c_A": [3.847, 3.847, 3.847], "principal_strains_to_fit_the_film_percent": [-1.4, -3.1], "atomic_planes": 7, "atoms_in_its_first_plane": {"Ir": 8}}, "energy_to_make_it_eV": {"r²SCAN+rVV10": 4.47, "PBEsol": 4.42, "LDA": 4.37, "RPBE": 4.3, "the_methods_agree_in_sign": "yes", "PBEsol_on_a_finer_k-mesh": 4.47}, "without_the_defect": {"outcome": "It stays polar, with 108% of the bulk's polarisation across its middle.", "r²SCAN+rVV10_barriers_at_the_bottom_and_top_eV": {"for_electrons": [2.01, 2.38], "for_holes": [2.39, 2.02]}, "r²SCAN+rVV10_upward_field_MV_per_cm": 2.1}, "r²SCAN+rVV10_surroundings": {"the_emptied_site": {"height_above_the_bottom_cation_plane_A": -1.48, "its_nearest_atoms_before_A": "Ir 2.16; Zr 2.17; Ir 2.20; Zr 2.25; O 2.63; O 2.64; O 2.64; O 2.99", "and_after_A": "Ir 1.73; Ir 2.25; Zr 2.26; Zr 2.35; O 2.52; O 2.57; O 2.75"}, "the_moved_or_added_atom": {"height_above_the_bottom_cation_plane_A": -5.27, "its_nearest_atoms_A": "Ir 1.99; Ir 2.00; Ir 2.01; Ir 2.06; Ir 2.83; Ir 2.83; Ir 2.83; Ir 2.84", "Bader_charge_e": -0.86, "depth_past_the_electrode's_first_plane_of_metal_A": 2.4}, "electrons_that_the_electrode's_own_atoms_gain_at_the_bottom_and_top_by_Bader": [0.07, -0.05], "cation_planes_from_the_bottom": {"height_A": [0.0, 2.51, 5.06, 7.59, 10.13, 12.65, 15.17, 17.63], "cations'_offset_above_their_layer's_anions_A": [null, 0.3, 0.31, 0.31, 0.32, 0.33, 0.34, null], "that_offset_in_the_bulk_A": [0.29, 0.29, 0.29, 0.29, 0.29, 0.29, 0.29, 0.29], "states_at_the_Fermi_level_per_eV_and_cation": [0.044, 0.0029, 0.00018, 1.2e-05, 2.5e-05, 0.00035, 0.0046, 0.086], "cations'_mean_Bader_charge_e": [2.57, 2.68, 2.68, 2.68, 2.68, 2.68, 2.68, 2.45], "that_offset_without_the_defect_A": [null, 0.3, 0.31, 0.31, 0.32, 0.32, 0.34, null], "the_defect's_shift_of_the_bands_against_the_Fermi_level_eV": [0.0, -0.05, -0.03, -0.02, -0.02, -0.01, -0.01, 0.01]}}, "r²SCAN+rVV10_structure": {"formula": "O96Zr48Ir56", "cell_A": [[5.269, 0.0, 0.0], [0.0, 15.177, 0.0], [0.797, 2.553, 31.072]], "only_these_atoms_are_printed": "those within 4.5 Å of the defect", "the_emptied_site_x_y_z_A": [1.05, 13.8, -1.48], "atoms_x_y_z_A": "Ir 3.68 8.08 -8.56; Ir 1.06 8.11 -8.51; Ir 3.69 11.95 -8.48; Ir 1.07 11.94 -8.36; Ir 5.00 10.06 -7.17; Ir 5.01 6.18 -7.12; Ir 2.37 9.99 -7.06; Ir 3.65 8.04 -5.73; Ir 1.14 8.05 -5.71; Ir 1.07 11.89 -5.65; Ir 3.69 11.90 -5.64; O 5.01 9.42 -5.27; Ir 5.01 13.87 -4.34; Ir 2.39 6.21 -4.32; Ir 2.37 13.83 -4.31; Ir 5.03 6.26 -4.28; Ir 2.39 10.45 -3.70; Ir 5.03 10.50 -3.52; Ir 3.70 8.21 -3.08; Ir 1.08 8.22 -3.07; Ir 3.64 0.47 -2.86; Ir 1.02 0.41 -2.84; Ir 1.08 12.45 -2.57; Ir 3.70 12.35 -2.51; O 3.60 14.13 -1.37; O 3.75 8.62 -1.14; O 1.09 8.71 -1.14; Zr 5.06 15.08 -0.12; Zr 2.48 12.61 -0.05; Zr 5.09 9.85 -0.03; O 3.38 0.90 0.62; O 0.74 11.60 0.63; O 0.69 1.57 0.64; O 3.37 10.96 0.68; O 1.37 14.09 1.00; O 4.02 13.64 1.14; Zr 2.76 15.03 2.42; Zr 0.12 12.63 2.42"}, "run_times": ["r²SCAN+rVV10 relaxation of the film's bulk crystal in VASP (12 atoms): 608 s on 32 vCPUs (AMD EPYC).", "r²SCAN+rVV10, PBEsol, LDA, RPBE, TASK band edges of the film's bulk crystal in VASP (12 atoms): 92 s on 32 vCPUs (AMD EPYC).", "HSE06 band edges of the film's bulk crystal in VASP (12 atoms): 2,387 s on 32 vCPUs (AMD EPYC).", "r²SCAN+rVV10 Berry phases and PBEsol optical permittivity of the film's bulk crystal in VASP (12 atoms): 736 s on 32 vCPUs (AMD EPYC).", "r²SCAN+rVV10 relaxation of an electrode's bulk crystal in VASP (4 atoms): 359 s on 16 vCPUs (AMD EPYC).", "search for an interface's structure with the learned potential PET-MAD, 2 runs (128 atoms): 716 to 778 s each on 32 vCPUs (Intel Xeon).", "first relaxation of a capacitor with the learned potential PET-MAD, 8 runs (164 to 200 atoms): 15 to 23 s each on 8 vCPUs (AMD EPYC, Intel Xeon).", "r²SCAN+rVV10 relaxation of a capacitor in VASP, with steps from PET-MAD, 11 runs (164 to 200 atoms): 1,619 to 5,145 s each on 32 vCPUs (AMD EPYC, Intel Xeon).", "search for a defect's site with the learned potential PET-MAD (200 atoms): 358 s on 32 vCPUs (Intel Xeon).", "r²SCAN+rVV10 single point of a capacitor in VASP, with Bader charges by critic2, 2 runs (200 atoms): 1,652 to 2,015 s each on 32 vCPUs (AMD EPYC).", "PBEsol, LDA, RPBE single points of a capacitor in VASP, 2 runs (200 atoms): 2,186 to 2,299 s each on 32 vCPUs (AMD EPYC).", "PBEsol single point of a capacitor in VASP, 2 runs (200 atoms): 1,598 to 2,192 s each on 32 vCPUs (AMD EPYC).", "r²SCAN+rVV10 single point of a capacitor with spin in VASP, 2 runs (200 atoms): 2,632 to 3,727 s each on 32 vCPUs (AMD EPYC, Intel Xeon).", "TASK single point of a capacitor in VASP (200 atoms): 1,336 s on 32 vCPUs (Intel Xeon).", "r²SCAN+rVV10 band edges and Berry phase of a crystal that repeats the film's middle in VASP (12 atoms): 89 s on 32 vCPUs (AMD EPYC)."]}